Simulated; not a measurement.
{"material": "amorphous Ge₂₉Ga₈As₇S₃₁.₉Te₂₄.₁", "family": "chalcogenide glasses", "design": {"Ge": 29, "As": 7, "Sb": 0, "Si": 0, "Ga": 8, "chalcogens": {"S": 57, "Te": 43}}, "nominal_atomic_percent": {"Ge": 29, "Ga": 8, "As": 7, "S": 31.92, "Te": 24.08}, "method": "One small cell of this glass, which a learned potential quenched from the melt. r²SCAN-D3 in the DFT code relaxed the atoms without spin, in a cell whose volume the potential had set, and HSE06 was run on the result. A gap lies between a cell's highest filled and lowest empty levels at Γ. The gap without tail states leaves about four orbitals per hundred atoms out of each band. The formation energy is from the elements' crystals, with no correction. The quench is many orders of magnitude faster than any real melt's, and the glass has no hydrogen or pores, so a deposited film may be denser or lighter. This composition may crystallise or unmix when it is really melted. In tests r²SCAN-D3 lowered the potential's resting cells by 20 to 75 meV/atom, so the potential's structures are approximate.", "check_against_measurements": "None of these values has been checked against measurements.", "atoms_in_the_cell": {"As": 6, "Ga": 6, "Ge": 23, "S": 26, "Te": 19}, "shows_crystalline_order": false, "formation_energy_ev_per_atom": -0.165, "r2scan_gap_ev": 0.519, "r2scan_gap_without_tail_states_ev": 1.303, "hse06_gap_ev": 0.819, "hse06_gap_without_tail_states_ev": 1.718, "relaxation": {"converged": true, "steps": 12, "energy_change_ev": -2.542, "largest_force_left_ev_per_angstrom": 0.042}, "structure_from_the_learned_potential": {"cubic_cell_side_angstrom": 13.136, "positions_angstrom": {"As": [[5.089, 8.337, 10.47], [0.112, 6.48, 8.49], [9.166, 6.237, 0.063], [3.269, 0.932, 11.455], [8.15, 3.71, 3.044], [4.9, 6.176, 11.804]], "Ga": [[8.271, 7.596, 9.853], [10.156, 12.827, 0.815], [6.318, 10.543, 1.415], [0.749, 12.523, 0.534], [12.899, 6.925, 4.052], [6.97, 0.793, 0.984]], "Ge": [[12.126, 11.142, 3.221], [10.278, 9.846, 11.637], [5.2, 7.479, 0.811], [8.887, 9.875, 3.739], [4.004, 3.992, 3.124], [8.992, 2.317, 11.733], [6.603, 2.229, 4.339], [2.676, 1.558, 7.095], [3.033, 12.903, 3.677], [2.623, 8.937, 3.201], [3.416, 2.401, 9.447], [12.18, 9.288, 1.324], [11.502, 4.367, 2.406], [2.983, 11.675, 8.254], [9.997, 7.174, 6.56], [7.954, 11.159, 8.565], [5.011, 6.306, 3.011], [2.98, 8.311, 9.241], [11.766, 11.378, 10.326], [1.572, 3.822, 3.637], [2.279, 4.509, 10.17], [0.692, 8.162, 10.355], [7.411, 1.511, 8.403]], "S": [[5.385, 1.321, 2.646], [13.076, 9.899, 9.128], [4.268, 12.994, 6.977], [2.672, 5.846, 11.988], [12.212, 0.022, 1.993], [10.983, 6.444, 2.938], [6.668, 12.037, 12.943], [3.154, 9.61, 7.4], [0.43, 3.881, 1.713], [10.328, 11.57, 4.492], [1.09, 7.581, 2.277], [7.023, 12.968, 9.802], [7.184, 8.489, 0.836], [6.272, 7.537, 8.751], [8.001, 5.85, 11.362], [4.018, 7.744, 4.481], [0.733, 5.202, 5.157], [10.262, 7.355, 8.821], [10.252, 0.48, 11.858], [6.914, 11.063, 3.508], [8.201, 9.762, 10.746], [0.465, 10.374, 13.027], [2.757, 13.02, 1.402], [8.842, 0.773, 2.212], [6.955, 2.495, 12.53], [9.86, 10.555, 0.638]], "Te": [[1.298, 10.813, 4.602], [0.748, 12.961, 7.943], [0.647, 0.982, 11.59], [7.841, 0.594, 5.962], [1.049, 1.465, 4.678], [7.414, 6.019, 4.063], [12.232, 8.583, 5.903], [3.756, 9.768, 0.944], [4.755, 3.617, 5.635], [11.387, 7.526, 12.192], [12.857, 4.303, 9.871], [7.994, 8.91, 6.109], [10.454, 11.995, 8.131], [2.748, 5.984, 7.988], [10.611, 3.982, 13.055], [9.465, 2.889, 9.222], [3.64, 11.562, 10.753], [10.388, 3.086, 4.336], [5.739, 3.464, 8.978]]}}, "structure_relaxed_by_dft": {"cubic_cell_side_angstrom": 13.136, "positions_angstrom": {"As": [[5.236, 8.088, 10.486], [0.095, 6.578, 8.365], [9.148, 6.338, 0.162], [2.79, 0.773, 11.254], [8.283, 4.114, 3.336], [4.932, 5.981, 11.811]], "Ga": [[8.358, 7.378, 9.729], [10.027, 12.903, 1.107], [6.422, 10.585, 1.432], [0.544, 12.508, 0.595], [12.935, 6.825, 4.01], [6.837, 0.988, 1.058]], "Ge": [[12.018, 11.064, 3.273], [10.319, 10.068, 11.823], [5.257, 7.443, 0.709], [8.809, 10.028, 3.997], [4.212, 4.121, 3.252], [8.951, 2.347, 11.904], [6.706, 2.655, 4.606], [2.588, 1.335, 6.992], [3.283, 12.814, 3.438], [2.644, 8.853, 3.029], [3.225, 2.272, 9.287], [12.081, 9.118, 1.46], [11.542, 4.212, 2.382], [3.068, 11.547, 8.138], [9.788, 7.469, 6.383], [8.52, 11.047, 8.684], [5.366, 6.387, 2.975], [3.028, 8.272, 9.419], [11.982, 11.353, 10.378], [1.737, 3.777, 3.478], [2.242, 4.428, 10.036], [0.694, 8.081, 10.439], [7.377, 1.322, 8.432]], "S": [[5.303, 2.009, 2.836], [13.067, 9.84, 9.181], [4.293, 12.962, 6.856], [2.636, 5.574, 11.937], [12.127, 0.087, 2.097], [11.129, 6.363, 2.678], [6.197, 12.294, 13.135], [3.417, 9.456, 7.501], [0.475, 3.705, 1.638], [10.295, 11.836, 4.455], [1.08, 7.518, 2.212], [6.956, 12.498, 9.419], [7.189, 8.566, 0.545], [6.322, 7.199, 8.725], [7.941, 5.96, 11.464], [4.084, 7.701, 4.311], [0.795, 5.041, 5.035], [10.242, 6.985, 8.593], [9.964, 0.375, 12.049], [6.778, 11.094, 3.55], [8.373, 9.687, 10.563], [0.254, 10.349, 13.102], [2.629, 13.096, 1.208], [8.624, 0.957, 2.368], [6.92, 2.662, 12.653], [9.73, 10.605, 0.828]], "Te": [[1.606, 10.789, 4.451], [0.79, 12.641, 7.628], [0.114, 0.575, 11.334], [7.974, 0.809, 5.946], [1.381, 1.414, 4.59], [7.63, 6.426, 4.475], [12.165, 8.625, 5.714], [3.802, 9.63, 0.827], [4.74, 3.842, 5.832], [11.233, 7.58, 12.133], [12.832, 4.263, 9.618], [7.911, 9.55, 6.59], [10.71, 12.275, 8.25], [2.745, 6.023, 7.962], [10.731, 4.087, 12.96], [9.267, 2.926, 9.396], [3.665, 11.567, 10.642], [10.435, 3.173, 4.489], [5.648, 3.11, 9.205]]}}, "run_times": ["a learned potential's quench at 0.5 K/ps in LAMMPS, 4 melts to a run, 4 runs (399 to 401 atoms): 4,737 to 4,771 s each on 4 vCPUs (Intel Xeon).", "a learned potential's quench of 6 small cells in LAMMPS (79 atoms): 258 s on 4 vCPUs (AMD EPYC).", "r²SCAN-D3 relaxation, 6 runs (79 to 80 atoms): 61 to 199 s each on 16 vCPUs (AMD EPYC, Intel Xeon).", "r²SCAN-D3 single point, 6 runs (79 to 80 atoms): 7 to 29 s each on 16 vCPUs (AMD EPYC, Intel Xeon).", "HSE06 single point, 6 runs (79 to 80 atoms): 31 to 42 s each on 16 vCPUs (AMD EPYC, Intel Xeon)."]}